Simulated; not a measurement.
{"reaction": "Rh(C2H4)2Cp + HCOOH → Rh(C2H4)2(HCOO) + CpH", "what": "Protolysis in the gas: the HCOO of HCOOH takes the place of Cp on Rh, and that leaves with its H.", "abbreviations": {"CpH": "cyclopentadiene, C5H6", "Cp": "cyclopentadienyl, C5H5", "HCOO": "formate"}, "about": "One reaction of two uncharged molecules in the gas. The first is a precursor for atomic layer or chemical vapour deposition, a fragment of one or the product of its earlier exchanges, and the other a co-reactant, etchant, by-product or radical that it may meet. Such reactions run where doses overlap, and are only analogues of those on a surface. The reaction was listed by rule, so the same pair may react faster in another way, and its molecules may never have been made. Each is taken as a monomer, though some, such as BH3 and many of Al's, dimerise. Formulas show which atoms are joined, and no multiple bonds.", "method": {"program": "PySCF 2.15.1, in Gaussian basis sets with density fitting. Elements beyond Kr have scalar-relativistic core potentials, and lighter ones no relativity.", "search": "The learned potential OrbMol-v2 searched each molecule's shapes, conformers and spins. It sought the path from random guesses with the bonds half made, and by drawing the free molecules together, and followed each saddle down on both sides. Isomers of one complex are taken to interconvert freely.", "structures": "The lowest few forms of each molecule and the lowest path's saddles were relaxed in ωB97X-D3(BJ), in def2-TZVP with def2-SVP on C and H. So were that path's intermediates, and the reactants' complex and the deepest one where the potential binds them by over 34 kJ/mol, in one whole spin. That functional also gave the harmonic vibrations (by finite differences), the dipoles, the Mayer bond orders and the Hirshfeld charges, whose free atoms are spherical, spin-restricted Hartree–Fock ones.", "energies": "Single points on those structures in def2-TZVPD, with no counterpoise correction. ωB97M-V is the main method, and each molecule has the spin that is lowest in it. Open shells are unrestricted, and so is a singlet saddle, pair's complex or molecule with a partly filled d shell, where ωB97X-D3(BJ) finds that lower. Those states were tested for stability only in that functional, from which the others start. The d⁰ molecules of Cr, Ru and Os were tested too, unless a doubt says otherwise, but are taken as open shells only where all four functionals prefer that by 8 kJ/mol or more, since exact exchange favours it. Other singlet molecules are restricted and untested. r²SCAN has no exact exchange, and usually puts barriers too low. Spin–orbit coupling is left out, but for the levels of free O, OH and halogen atoms, which are from separate first-order PBE0 runs in our DFT code.", "thermal_terms": "Ideal gases at 1 bar, of rigid rotors with unscaled harmonic vibrations, each in one conformer. The entropy of modes under about 100 cm⁻¹ is damped by Grimme's formula. All the methods share these terms.", "rates": "Transition-state theory from the free reactants over each saddle, with Eckart's tunnelling. That is in series with their meeting, as hard spheres 5 Å across, and with the products' parting, by detailed balance with such a meeting (or for a single product, with its falling apart at kT/h). They're forward rates, in the limit of high pressure, with any complex in a steady state. An error of 10 kJ/mol changes one eightfold at 300 °C. The shared entropies' error can be tenfold too, and isn't in the spread."}, "known_errors": ["Against measurements on small molecules, ωB97M-V missed three of our five marks. Its reaction enthalpies are off by 7 kJ/mol on average (8%) in 27 cases with no transition metal, which passed, and by 20 (24%) in 14 with one, which missed. Its 16 rates of abstraction are off threefold on average, which passed. Its 12 other rates are off twentyfold, and their changes between like cases by 106%, which missed. The worst are its only two of transition metals: Ti(NMe2)4 with NH3 is ten million times too slow, for no known reason, and Fe(CO)4 with H2, which changes spin, 20,000 times too fast. Its 20 activation energies are off by 7 kJ/mol (42%), which missed. In that order CCSD(T), which lacks that Ti case, is off by 6%, 16%, elevenfold, eightfold and 21%. Four more cases have no calculated rate. Nearly all the rates are of silanes and germanes, and none is of Mo, W, Ru, Rh or Ir, nor of an exchange between centres, a silylation, an addition to an oxo or a transfer of O.", "In 47 random cases with a rate, most of them small, a separate search from other random starts gave one over ten times higher in 1 (2%), by 300,000 times, and over ten times lower in 2.", "DFT refines only the potential's lowest saddle for a stage, unless that fails. "], "molecules": {"Rh(C2H4)2Cp": {"spin": "singlet", "reacting_bonds": ["Rh–C 2.20 Å, order 0.46; summed over that group's 5 donor atoms, 1.83"], "charges_e": ["Rh +0.37"], "dipole_D": 0.59, "symmetry_number": 1}, "HCOOH": {"spin": "singlet", "reacting_bonds": ["H–O 0.97 Å, order 0.95"], "dipole_D": 1.52, "symmetry_number": 1}, "Rh(C2H4)2(HCOO)": {"spin": "singlet", "reacting_bonds": ["Rh–O 2.14 Å, order 0.40; summed over that group's 2 donor atoms, 0.79"], "charges_e": ["Rh +0.39"], "dipole_D": 1.79, "symmetry_number": 2}, "CpH": {"spin": "singlet", "reacting_bonds": ["H–C 1.11 Å, order 0.92"], "dipole_D": 0.49, "symmetry_number": 2}}, "reaction_enthalpy_at_298_K_kJ_mol": {"ωB97M-V": 78.0, "PW6B95-D3(BJ)": 81.8, "PBE0-D3(BJ)": 86.3, "r²SCAN-D4": 73.7, "range": "12.6 kJ/mol, 16% of their mean size", "signs": "agree"}, "of_which_zero_point_kJ_mol": -4.7, "reaction_entropy_at_298_K_J_mol_K": 5.6, "ωB97M-V_reaction_free_energy_at_1_bar_kJ_mol": {"100 °C": 76.0, "200 °C": 75.5, "300 °C": 75.1, "400 °C": 74.7}, "paths": [{"whole_spin": "singlet", "tries": 184, "path": "The lowest found. A lower one may exist.", "stages": [{"saddle_between": "the reactants' complex and the products' complex, by descents on the potential, whose saddle is like this one", "imaginary_mode_cm-1": "1525i", "enthalpy_over_the_free_reactants_at_298_K_kJ_mol": {"ωB97M-V": 110.1, "PW6B95-D3(BJ)": 107.5, "PBE0-D3(BJ)": 98.2, "r²SCAN-D4": 75.5, "range": "34.6 kJ/mol, 35% of their mean size", "signs": "agree"}, "of_which_zero_point_kJ_mol": -9.9, "entropy_at_298_K_J_mol_K": -186.1, "parting": ["Rh–C 2.30 Å, order 0.41; summed over that group's 5 donor atoms, 0.76", "H–O 1.24 Å, order 0.44"], "forming": ["Rh–O 2.12 Å, order 0.31; summed over that group's 2 donor atoms, 0.34", "H–C 1.42 Å, order 0.46"], "charge_on_the_first_reactants_atoms_e": 0.1, "structure_Å": "Rh 0.00 0.00 0.00; C -0.48 1.96 0.68; H -0.89 2.61 -0.09; H 0.41 2.35 1.19; C -1.30 1.02 1.32; H -1.04 0.65 2.31; H -2.35 0.92 1.04; C -1.65 -0.39 -1.25; H -1.61 -1.43 -1.58; H -2.60 -0.10 -0.79; C -0.83 0.58 -1.84; H -1.14 1.63 -1.85; H -0.13 0.31 -2.64; C 0.40 -2.49 -0.10; H -0.66 -2.77 -0.03; C 1.00 -1.74 -1.13; H 0.58 -1.58 -2.12; C 2.43 -1.68 -0.86; H 3.17 -1.56 -1.65; C 2.64 -2.49 0.31; H 3.60 -2.64 0.80; C 1.41 -2.92 0.80; H 1.25 -3.46 1.73; O 1.31 0.08 1.67; C 2.50 0.46 1.58; H 2.97 0.87 2.49; O 3.22 0.43 0.54; H 2.77 -0.48 -0.19"}], "lowest_complexes_found": [{"what": "the reactants' complex", "enthalpy_over_the_free_reactants_at_298_K_kJ_mol": {"ωB97M-V": -36.9, "PW6B95-D3(BJ)": -35.2, "PBE0-D3(BJ)": -36.5, "r²SCAN-D4": -38.0, "range": "2.8 kJ/mol, 8% of their mean size", "signs": "agree"}, "entropy_at_298_K_J_mol_K": -166.7, "parting": ["Rh–C 2.19 Å, order 0.48; summed over that group's 5 donor atoms, 1.95", "H–O 0.99 Å, order 0.88"], "forming": ["Rh–O 3.47 Å, order 0.00", "H–C 2.68 Å, order 0.00"], "charge_on_the_first_reactants_atoms_e": 0.06}]}], "rates": {"°C": [100, 200, 300, 400], "log10_rate_constant_cm3_per_molecule_and_s": {"ωB97M-V": [-30.9, -27.7, -25.5, -24.0], "PW6B95-D3(BJ)": [-30.5, -27.4, -25.3, -23.8], "PBE0-D3(BJ)": [-29.4, -26.5, -24.5, -23.1], "r²SCAN-D4": [-26.5, -24.1, -22.6, -21.4], "range": [4.4, 3.6, 2.9, 2.6]}, "ωB97M-V_log10_chance_per_collision": [-21.4, -18.3, -16.2, -14.7], "ωB97M-V_limited_at_300_°C_by": "a saddle", "ωB97M-V_tunnelling_factor_at_the_highest_saddle": [5.0, 2.6, 1.9, 1.6]}, "doubts": ["Some of these results are doubtful; see the notes after them."], "notes_on_the_results": {"doubts": ["On the potential the singlet saddle's descent towards the reactants stops in a strained form, about 91 kJ/mol over them. The way between the two wasn't sought, so the barrier may be higher."]}, "run_times": ["search over shapes, conformers and spins, with the learned potential OrbMol-v2, 4 runs (5 to 23 atoms): 20 to 139 s each on 4 vCPUs (AMD EPYC, Intel Xeon).", "ωB97X-D3(BJ) relaxations and vibrations, and single points in four functionals, in PySCF, 2 runs (17 to 23 atoms): 1,321 to 2,689 s each on 8 vCPUs (AMD EPYC, Intel Xeon).", "ωB97X-D3(BJ) relaxations and vibrations, and single points in four functionals, in PySCF, 2 runs (5 to 11 atoms): 63 to 154 s each on 4 vCPUs (AMD EPYC).", "search for a reaction's path, with the learned potential OrbMol-v2, 2 runs (28 atoms): 1,477 to 1,595 s each on 16 vCPUs (AMD EPYC).", "ωB97X-D3(BJ) saddle search and vibrations, and single points in four functionals, in PySCF (28 atoms): 3,933 s on 16 vCPUs (AMD EPYC).", "ωB97X-D3(BJ) relaxation of a complex, its vibrations, and single points in four functionals, in PySCF (28 atoms): 3,697 s on 16 vCPUs (AMD EPYC)."]}